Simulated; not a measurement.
{"series": "Core-level shifts of the host's atoms around a guest on a site of Ti next to a vacancy of O in anatase TiO₂", "what_changes": "the guest and the charge, and with them at times the shape or the kind of site", "about": "These values are gathered from the members' own records, and the series may have further members that aren't given here. A pair of members is compared in the methods that have both. The methods disagree on it if two put it in opposite orders, each by more than any stated margin, and it's otherwise too close to tell if one is within that margin. Signs are counted likewise. A percentage is null where the mean size is within the margin. Agreement between methods doesn't show that they're right.", "quantities": [{"quantity": "the O 1s shift of any O that is bonded to H, or else of the defect's own O, or else of the one whose bonds it changes most, or if our count of bonds finds none, of the one within 5.5 Å that has the largest initial-state shift, against its own site in the perfect crystal (or, if it's on none, the mean of the sites), in eV", "methods_and_checks": ["Each is a ΔSCF shift in VASP, with a whole core hole, on r²SCAN's structure in a cell of 162 sites, and is positive for a higher binding energy. A small v is a vacancy. This method missed its lab check: r²SCAN's shifts of hosts' atoms were a mean 56% off those measured for the same bonds at surfaces, at interfaces and in films, mostly too large at charged defects and too small at neutral ones, and its shifts of guests were 89% off. That of Si–H in silicon had the wrong sign, and no metal's line was checked."], "members": [{"member": "Al_Ti–v_O(+1)", "note": "The O is on or near a site of its own, 1.9 Å from the nearest part of the defect, and has 1 Al at 1.85 Å and 2 Ti at 1.92 Å. In r²SCAN an atom of Al_Ti–v_O(+1) moved 0.47 Å from the start, which was HSE06's shape, so the two functionals may differ on its structure.", "r²SCAN": 0.1, "HSE06": 0.07, "PBEsol": 0.1}, {"member": "Mg_Ti–v_O(0)", "note": "The O is on or near a site of its own, 2.0 Å from the nearest part of the defect, and has 2 Ti at 1.88 Å and 1 Mg at 2.01 Å. Another O's initial-state shift in r²SCAN is the other way, +0.52 eV against this one's -0.46.", "r²SCAN": -0.33, "HSE06": -0.39, "PBEsol": -0.29}], "agreement": {"margin": 0.1, "all methods": {"on_each_member's_sign": {"agree": 1, "disagree": 0, "too_close_to_tell": 1}, "on_each_pair's_order": {"agree": 1, "disagree": 0}}, "HSE06 against r²SCAN": {"on_each_member's_sign": {"agree": 1, "disagree": 0, "too_close_to_tell": 1}, "on_each_pair's_order": {"agree": 1, "disagree": 0}, "mean_difference": -0.045, "mean_absolute_difference_as_percent_of_the_mean_size": 20.9, "mean_absolute_difference_in_changes_between_members_as_percent_of_their_mean_size": 7.0}, "PBEsol against r²SCAN": {"on_each_member's_sign": {"agree": 1, "disagree": 0, "too_close_to_tell": 1}, "on_each_pair's_order": {"agree": 1, "disagree": 0}, "mean_difference": 0.02, "mean_absolute_difference_as_percent_of_the_mean_size": 9.3, "mean_absolute_difference_in_changes_between_members_as_percent_of_their_mean_size": 9.3}}}, {"quantity": "the Ti 2p shift of the defect's own Ti, or else of the one whose bonds it changes most, or if our count of bonds finds none, of the one within 5.5 Å that has the largest initial-state shift, against its own site in the perfect crystal (or, if it's on none, the mean of the sites), in eV", "methods_and_checks": ["Each is a ΔSCF shift in VASP, with a whole core hole, on r²SCAN's structure in a cell of 162 sites, and is positive for a higher binding energy. A small v is a vacancy. This method missed its lab check: r²SCAN's shifts of hosts' atoms were a mean 56% off those measured for the same bonds at surfaces, at interfaces and in films, mostly too large at charged defects and too small at neutral ones, and its shifts of guests were 89% off. That of Si–H in silicon had the wrong sign, and no metal's line was checked."], "members": [{"member": "Al_Ti–v_O(+1)", "note": "The Ti is on or near a site of its own, 2.1 Å from the nearest part of the defect, and has 5 O at 1.84 to 1.94 Å. Another Ti's initial-state shift in r²SCAN is the other way, +0.20 eV against this one's -0.44. In r²SCAN an atom of Al_Ti–v_O(+1) moved 0.47 Å from the start, which was HSE06's shape, so the two functionals may differ on its structure.", "r²SCAN": -0.25, "HSE06": -0.32, "PBEsol": -0.22}, {"member": "Mg_Ti–v_O(0)", "note": "The Ti is on or near a site of its own, 2.2 Å from the nearest part of the defect, and has 5 O at 1.77 to 2.01 Å. Another Ti's initial-state shift in r²SCAN is the other way, +0.22 eV against this one's -0.58.", "r²SCAN": -0.4, "HSE06": -0.47, "PBEsol": -0.38}], "agreement": {"margin": 0.1, "all methods": {"on_each_member's_sign": {"agree": 2, "disagree": 0}, "on_each_pair's_order": {"agree": 1, "disagree": 0}}, "HSE06 against r²SCAN": {"on_each_member's_sign": {"agree": 2, "disagree": 0}, "on_each_pair's_order": {"agree": 1, "disagree": 0}, "mean_difference": -0.07, "mean_absolute_difference_as_percent_of_the_mean_size": 21.5, "mean_absolute_difference_in_changes_between_members_as_percent_of_their_mean_size": 0.0}, "PBEsol against r²SCAN": {"on_each_member's_sign": {"agree": 2, "disagree": 0}, "on_each_pair's_order": {"agree": 1, "disagree": 0}, "mean_difference": 0.025, "mean_absolute_difference_as_percent_of_the_mean_size": 7.7, "mean_absolute_difference_in_changes_between_members_as_percent_of_their_mean_size": 6.7}}}]}